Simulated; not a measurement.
{"film": "amorphous InGaZnO₄ of low density (5.24 g/cm³)", "defect": "an added N₂ molecule", "series": "N₂ molecules in amorphous InGaZnO₄ of low density (5.24 g/cm³), from site to site", "method": "Plane-wave PAW DFT in our DFT code, at the one k-point (¼, ¼, ¼) and at the film's own fixed lattice. r²SCAN found the structures, with the middle of a smooth cutoff at 330 eV in the searches and then at 540 eV. HSE06, DD-PBE0 and HISS are single points at those structures, at 510 eV. DD-PBE0 has 1/ε∞ = 0.307 of exact exchange, by the film's calculated ε∞, and HISS is a double range-separated hybrid. An even number of electrons was relaxed without spin, and then tested for a lower magnetic state in r²SCAN, but not in the hybrids. \"HSE06, relaxed\" is no single point, but has each structure converged again in HSE06. At each charge DFT relaxed starting structures about the site. Where a first round of those gave a form of the wanted sort, with an even number of electrons, a learned potential proposed more. The lowest form of that sort was taken, which needn't be the lowest in the cell. Where hops were searched, it then settled, step by step, into any lower minimum that it reaches with its charge kept, either over less than 0.2 eV or, if that minimum is no hop away, by a way no higher than its lowest hop. The film wasn't annealed about it. Only whole, neutral N₂ was searched. The first starts lay within about 3.5 Å of the chosen O, and were followed wherever they relaxed to. No dispersion correction was added, which would lower a molecule's energy in the film. Its turning and rattling are treated as harmonic vibrations, which is crude in a wide void. A hop moves the defect by over 1.5 Å, or changes which anions are bonded to each other. It keeps its charge all the way, and in r²SCAN has a barrier back of at least 0.15 eV. Ways on which the charge leaves for a band weren't aimed at, and don't count. A hop may only cross the void that it's in, and leaving that can take several times as much, so the lowest doesn't show how mobile it is. It starts beside its cell's widest void, so the barriers to leaving that are probably higher than those between narrower places. A hop's barrier is r²SCAN's highest saddle over the start, with no zero-point energy or correction for images. Where it has several, those within 0.1 eV of that one were tested too, and some lower ones, as where its prefactor is large. Its rate adds the waiting time over any of them that lengthens the wait by a quarter or more in some method. An untested one may still be the slowest. A rate is along that one way, and counts no time in any minimum but the start. A hop's end may fall further. A single hop may be undone, so these aren't the activation energies of diffusion. Climbing-image nudged elastic bands (NEBs) ran towards the likeliest neighbouring minima. A saddle was sought at each hump, and any that converged was relaxed down both sides, until saddles, or NEBs with no hump, joined the two ends, or a few rounds had run. The lowest hops found are given, with each sort of end in turn. Rates are from harmonic transition-state theory with quantum modes and no thermal expansion, times Skodje and Truhlar's tunnelling factor for a parabolic barrier. A prefactor is one saddle's rate divided by exp(−barrier/kT), so it includes the zero-point energy, which the barrier leaves out. Every method's rate has r²SCAN's prefactor, in which any other mode within 15 cm⁻¹ of zero counts as 15. The modes are the whole cell's, at the lower cutoff. Structures and charges are r²SCAN's. A way that was still unjoined after a few rounds of NEBs was dropped, unless those put it under every joined hop, in which case more were run. In, Ga and Zn count as bonded to O, F or N within 2.65, 2.35 and 2.5 Å, and to Cl within 0.35 more. Two anions are bonded within 2.1 Å, or 2.3 with Cl. A metal's count of O leaves out an added O₂. Its bond to O is broken or made if it passes that length by 0.15 Å on both sides.", "film's_making": "The film is modelled by 8 cubic, periodic and stoichiometric cells of 168 atoms, with no surface and no hydrogen of their own. A learned potential cooled each from a melt, at 10 K/ps from 1,900 to 700 K, in a swollen box that it then released, which left it less dense, with wider voids. r²SCAN relaxed the cells to zero pressure, though a cube keeps a shear stress of about 1 GPa, and aged them: it put a vacancy (neutral, and +2) or a proton at each O, or a hydride beside each metal atom, relaxed, undid that and relaxed again, and kept any form that was over 0.04 eV lower with no O–O or metal–metal bond. A wider search can still find lower ones. A sputtered or ALD film isn't made so, and its structure may differ.", "known_errors": "At 14 sites of seven such defects in two compositions, r²SCAN's search was repeated with about twice the starts and paths. Two, of F and Cl in an O's place, found lower starts and hadn't ended. Of the others' 14 lowest barriers, eight stayed within 0.05 eV, and six fell, by 3 to 23%, so a lower hop is often missed. Converged again in cells four times as large, in r²SCAN at the lower cutoff, 13 barriers moved by 0.06 eV (root mean square; 4% of their mean), and one of them by about 20%. Another, which moves 26 atoms, didn't converge there. At the same structures, 94 r²SCAN barriers, none of them O₂'s, differed in VASP by 0.05 eV (root mean square; 4% of their mean), and the oxide ion's by 9%. Against the RPA at the same structures, 131 barriers of F, Cl, N₂ and the oxide ion differed by 8% in r²SCAN, 4% in HSE06, 5% in DD-PBE0 and 14% in HISS (root mean squares, over their mean of 1.3 eV). These defects' prefactors weren't tested, and nor was the harmonic approximation.", "lab_check": "We know of no measured barrier or rate that is surely this defect's, so these values are unchecked.", "cell": {"atoms": "In24 Ga24 Zn24 O96", "side_Å": 13.49, "film's_density_g/cm³": 5.24}, "site": "cell 6, site 101, an O that was chosen beside its cell's widest void", "charges": [{"charge": "0", "start": {"it_is": "an N₂ molecule", "bonds": ["N–N at 1.093 Å"], "its_anions": [{"atom": "N", "its_metals_(and_how_many_O_each_has)": "none", "Bader_charge_e": 0.01}, {"atom": "N", "its_metals_(and_how_many_O_each_has)": "none", "Bader_charge_e": -0.03}]}, "search": "12 relaxations at neighbouring places, 5 NEBs and 5 saddles, some of which may be the same", "hops": [{"hop": "N₂ moves to another place", "its_move_Å": 5.2, "saddles_on_the_way": 1, "film's_change": {"furthest_move": "N by 5.43 Å", "move_over_0.5_Å": "2 N"}, "saddle": {"its_unstable_mode_moves_most": "N", "bonds": ["N–N at 1.094 Å"], "its_anions": [{"atom": "N", "its_metals_(and_how_many_O_each_has)": "none", "Bader_charge_e": -0.04}, {"atom": "N", "its_metals_(and_how_many_O_each_has)": "none", "Bader_charge_e": 0.01}], "atoms_within_3.5_Å_of_the_moving_N_xyz": "N 0.00 0.00 0.00; N -0.57 -0.08 0.93; O 1.20 -2.18 1.31; O -2.09 -1.20 -1.69; O 0.85 2.60 1.12; Zn -1.04 2.72 0.54; O -2.66 1.73 -0.54; Zn -3.28 -0.12 -0.65; O -0.75 1.03 -3.19; Ga -1.15 -0.78 -3.18; Ga -1.75 2.20 -2.08", "imaginary_wavenumber_cm⁻¹": 72}, "end": {"it_is": "an N₂ molecule", "bonds": ["N–N at 1.091 Å"], "its_anions": [{"atom": "N", "its_metals_(and_how_many_O_each_has)": "Zn at 2.49 Å (4 O)", "Bader_charge_e": -0.01}, {"atom": "N", "its_metals_(and_how_many_O_each_has)": "none", "Bader_charge_e": -0.01}]}, "end_over_the_start_eV": {"r²SCAN": 0.11, "HSE06": 0.22, "DD-PBE0": 0.2, "HISS": 0.16, "HSE06, relaxed": 0.22}, "barrier_eV": {"r²SCAN": 0.32, "HSE06": 0.41, "DD-PBE0": 0.38, "HISS": 0.33, "HSE06, relaxed": 0.41}, "barrier's_range_across_methods": {"eV": 0.1, "percent_of_their_mean": 26}, "zero-point_change_eV": 0.03, "rates": {"100 °C": {"prefactor_THz": 0.057, "log10_of_the_rate_per_second": {"r²SCAN": 6.5, "HSE06": 5.3, "DD-PBE0": 5.7, "HISS": 6.3, "HSE06, relaxed": 5.2}, "range_in_decades": 1.3}, "250 °C": {"prefactor_THz": 0.063, "log10_of_the_rate_per_second": {"r²SCAN": 7.7, "HSE06": 6.9, "DD-PBE0": 7.2, "HISS": 7.6, "HSE06, relaxed": 6.8}, "range_in_decades": 0.9}, "400 °C": {"prefactor_THz": 0.065, "log10_of_the_rate_per_second": {"r²SCAN": 8.4, "HSE06": 7.8, "DD-PBE0": 8.0, "HISS": 8.3, "HSE06, relaxed": 7.7}, "range_in_decades": 0.7}}}], "barriers_of_the_other_hops_that_were_found,_in_r²SCAN_at_the_lower_cutoff_eV": [3.04]}], "note_on_the_runs": "A run of rough relaxations has up to four, with the time of all and the steps of the longest.", "run_times": ["rough r²SCAN relaxations of a search, in our DFT code, 3 runs (170 atoms): 2,065 to 4,193 s each on 4 vCPUs (Intel Xeon).", "rough r²SCAN bands, with their saddles and descents, in our DFT code, 5 runs (170 atoms): 595 to 3,965 s each on 4 vCPUs (AMD EPYC, Intel Xeon).", "r²SCAN saddle search and single point, in our DFT code (170 atoms): 390 s on 8 vCPUs (AMD EPYC).", "single points in HSE06, DD-PBE0, HISS, with the search for lower states, in our DFT code, 2 runs (170 atoms): 43 to 58 s each on one H100.", "HSE06 saddle search and single point, in our DFT code (170 atoms): 50 s on one H100.", "r²SCAN relaxation and single point, in our DFT code (170 atoms): 379 s on 8 vCPUs (Intel Xeon).", "HSE06 relaxation and single point, in our DFT code (170 atoms): 26 s on one H100.", "the whole cell's rough r²SCAN force constants, by finite differences, in our DFT code, 2 runs (170 atoms): 255 to 321 s each on one H100."]}